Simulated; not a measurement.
{"material": "C2/m BiSe₂(100) on Fm-3m CsF(100)", "family": "junctions of semiconductors and insulators", "design": {"substrate": "CsF", "film": "BiSe2", "fit": 1}, "method": "One abrupt interface between two stoichiometric slabs in vacuum, at 0 K, with the film strained to the substrate. Indices are on the axes of each space group's standard setting. Each crystal was relaxed beforehand in r²SCAN+rVV10 in VASP. The learned potential PET-MAD ranked its faces and endings, and with D3 chose the arrangement, and but for magnetic metals and some other magnets set the film's thinning and inner displacements and each slab's far face, which DFT holds as they are. r²SCAN+rVV10 in our DFT code (PAW, 480 eV, dipole correction) relaxed up to 6 Å on each side of the interface, and the same atoms of each slab alone, for up to three pairs of endings. The values are those of the pair with the highest work of separation less the cost of its two cuts, which is the potential's less what the bare slabs gain in DFT. That pair's bare film is then compared, by its shape, with a table, made once beforehand, of the substrates that this library's calculations relaxed for the same cut of its face. Here the most like of them lies clearly above the lowest in a cell that tiles this one, of those with no more paired anions. So the film is also started from that lowest slab, strained to fit, and relaxed and run in the same way as the search's. It ends 0.20 J/m² lower, so the work of separation, the film's bare levels and the dipole are that film's. The field that carries the film's band edges to the interface in the joined cell is still fitted with the search's own film. Band edges are those of the unstrained bulk crystals in HSE06, plus any spin–orbit shift, lined up by the atoms' potentials in each slab's middle, and followed to the interface along any field there. The spin–orbit shifts of BiSe₂ are HSE06's own, on that build. They're how far the whole zone's edges move, against the mean potential, when the coupling is turned on. The spin–orbit shifts of CsF are from r²SCAN in VASP.", "check_against_measurements": {"summary": "The valence offsets were compared with published measurements on 103 pairs, whatever face was measured, and the conduction offsets on 40, many of them derived from measured gaps. They were 0.91 and 0.93 eV off (root mean square). Half of the valence offsets were within 0.38 eV, but 19 missed by over 1 eV, and the worst by 3.9 eV. Sorted afterwards, those with a face that is said to be made neutral by a partly filled plane, or with a warning of a field, did no better than predicting no change, and those with a gap of over 6 eV were about 1.2 eV off. The work and the dipole are unchecked. About a fifth of the library was added after this comparison: most of its magnets, ordered alloys and semimetals, every crystal of over 24 atoms, and those with Pr, Nd or a noble gas.", "properties": {"valence offset": {"bar": "missed, with a mean error in a change of 0.92 eV, against a bar of 0.35 and 1.76 for predicting no change", "least_change_taken_as_resolved": "0.95 eV"}, "conduction offset": {"bar": "missed, with a mean error in a change of 0.70 eV, against a bar of 0.35 and 1.42 for predicting no change", "least_change_taken_as_resolved": "0.95 eV"}}}, "known_limit": "Our DFT code often warns that a k-mesh, which is shifted off Γ, lacks the crystal's symmetry. For 107 bulk crystals with that warning, the HSE06 gaps were within 0.1 eV of VASP's. Its effect on the slabs is untested.", "warnings": ["Nothing tests how far the two crystals would react in time, or whether this interface could be grown. Other faces, endings or oxygen contents can give very different values."], "caution": "Some of these results are doubtful; see the notes after them.", "substrate": {"formula": "CsF", "space_group": "Fm-3m", "lattice_lengths_A": [5.951, 5.951, 5.951], "face": "(100)", "cells_in_the_ending": 1, "outer_planes_before_relaxing": "CsF, CsF at 3.0 Å", "on_the_relaxed_bare_face": "each element's outermost atom lies at a depth of 0.0 Å for Cs and 0.1 Å for F", "hse06_gap_eV": 7.35, "r2scan_rvv10_gap_without_spin_orbit_coupling_eV": 6.09, "spin_orbit_coupling_included": true, "bare_ionisation_energy_eV": 6.77, "bare_electron_affinity_eV": -0.57}, "film": {"formula": "BiSe2", "space_group": "C2/m", "lattice_lengths_A": [16.756, 4.162, 12.138], "face": "(100)", "cells_in_the_ending": 1, "outer_planes_before_relaxing": "BiSe, Se at 0.7 Å, Bi at 1.3 Å, Se at 1.7 Å", "on_the_relaxed_bare_face": "each element's outermost atom lies at a depth of 0.0 Å for Se and 0.8 Å for Bi", "note": "The lattice lengths are the unstrained crystal's, and the bare levels the strained film's.", "hse06_gap_eV": 0.7, "r2scan_rvv10_gap_without_spin_orbit_coupling_eV": 1.05, "spin_orbit_coupling_included": true, "bare_ionisation_energy_eV": 5.65, "bare_electron_affinity_eV": 4.95}, "fit": "1 cell of BiSe₂(100) on 3 of CsF(100), with [010] along [011], in 53.1 Å² and 90 atoms; the film is strained by +4.0% and +1.1% in the plane and −1.4% along its normal", "values": {"valence_offset_eV": null, "conduction_offset_eV": null, "work_of_separation_J_per_m2": null, "shortest_distance_across_A": 2.31, "interface_dipole_eV": null, "alignment": null}, "standard_errors": {}, "definitions": {"valence_offset_eV": "The film's valence edge less the substrate's.", "conduction_offset_eV": "The film's conduction edge less the substrate's.", "work_of_separation_J_per_m2": "The energy to part the interface into two relaxed slabs, with the film still strained.", "shortest_distance_across_A": "The shortest distance between an atom of the substrate and one of the film.", "interface_dipole_eV": "How far joining raises the film's levels against the substrate's, from where a common vacuum level puts them."}, "search": ["CsF ends, before relaxing and in one cell of its face, in CsF, CsF at 3.0 Å", "BiSe₂ ends, before relaxing and in one cell of its face, in BiSe, Se at 0.7 Å, Bi at 1.3 Å, Se at 1.7 Å"], "other_endings": [], "bonding": "shortest distance across 2.31 Å (Bi–F, the film's atom first); contacts within 1.17 times their covalent radii and 0.7 Å of both atoms' shortest: Bi–F 1.9 per nm² at 2.31 Å, Se–Cs 7.5 per nm² at 3.52–4.02 Å", "structure": {"cell_A": [[4.208, 0.0, 0.0], [0.0, 12.623, 0.0], [0.0, 0.0, 60.48]], "symbols": "Cs F Cs F Cs F Cs F Cs F Cs F Cs F Cs F Cs F Cs F Cs F Cs F Cs F Cs F Cs F Cs F Cs F Cs F Cs F Cs F Cs F Se Bi Se Bi Se Se Se Se Bi Se Bi Se Se Bi Se Bi Se Se Se Se Bi Se Bi Se Se Bi Se Bi Se Se Se Se Bi Se Bi Se Se Bi Se Bi Se Se Se Se Bi Se Bi Se", "substrate_atoms": 42, "positions_from_the_learned_potential_A": [[4.21, 0.0, 7.01], [2.1, 2.1, 7.12], [2.11, 2.11, 10.02], [4.21, 0.01, 9.95], [0.0, 0.0, 13.01], [2.1, 2.1, 13.01], [2.1, 2.1, 15.99], [0.0, 0.0, 15.99], [0.0, 0.0, 18.96], [2.1, 2.1, 18.96], [2.12, 2.1, 22.02], [0.02, 0.06, 21.95], [0.05, 12.46, 24.91], [2.13, 1.93, 25.96], [4.21, 4.21, 7.01], [2.1, 6.31, 7.12], [2.11, 6.32, 10.02], [4.21, 4.22, 9.95], [0.0, 4.21, 13.01], [2.1, 6.31, 13.01], [2.1, 6.31, 15.99], [0.0, 4.21, 15.99], [0.0, 4.21, 18.96], [2.1, 6.31, 18.96], [2.12, 6.26, 22.01], [0.02, 4.09, 22.1], [0.03, 4.39, 25.48], [2.12, 6.25, 24.86], [4.21, 8.42, 7.01], [2.1, 10.52, 7.12], [2.11, 10.53, 10.02], [4.21, 8.42, 9.95], [4.21, 8.42, 13.01], [2.1, 10.52, 13.01], [2.1, 10.52, 15.99], [4.21, 8.42, 15.99], [4.21, 8.42, 18.96], [2.1, 10.52, 18.96], [2.12, 10.44, 21.86], [0.02, 8.36, 21.95], [0.02, 8.38, 25.03], [2.17, 10.53, 24.63], [2.33, 0.42, 53.47], [3.94, 9.02, 52.73], [0.59, 6.68, 52.3], [0.22, 0.93, 51.7], [2.32, 3.03, 51.47], [1.78, 9.21, 50.87], [2.33, 11.38, 49.91], [2.33, 4.13, 49.35], [0.23, 6.17, 49.0], [0.18, 1.14, 48.37], [0.21, 11.09, 47.8], [2.32, 7.96, 47.73], [0.21, 4.98, 46.54], [2.31, 1.84, 46.48], [2.32, 11.81, 45.86], [2.32, 6.7, 45.32], [0.21, 8.76, 44.99], [0.21, 1.72, 44.34], [0.22, 3.88, 43.37], [0.22, 9.47, 42.73], [2.32, 11.54, 42.38], [2.32, 6.41, 41.85], [2.32, 3.76, 41.24], [0.21, 0.63, 41.17], [2.32, 10.27, 39.98], [0.21, 7.13, 39.92], [0.21, 4.48, 39.31], [0.21, 11.99, 38.76], [2.31, 1.43, 38.43], [2.32, 7.02, 37.79], [2.32, 9.17, 36.81], [2.32, 2.14, 36.17], [0.21, 4.21, 35.82], [0.21, 11.7, 35.29], [0.21, 9.06, 34.68], [2.32, 5.92, 34.61], [0.21, 2.94, 33.42], [2.31, 12.43, 33.36], [2.34, 9.76, 32.79], [2.29, 4.72, 32.15], [0.2, 6.78, 31.81], [0.19, 12.21, 31.24], [0.65, 1.74, 30.22], [0.33, 7.91, 29.72], [2.53, 10.03, 29.62], [1.96, 4.2, 28.69], [2.61, 1.77, 28.25], [0.4, 10.6, 27.84]], "relaxed_positions_A": [[4.21, 0.0, 7.01], [2.1, 2.1, 7.12], [2.11, 2.11, 10.02], [4.21, 0.01, 9.95], [0.0, 0.0, 13.01], [2.1, 2.1, 13.01], [2.1, 2.1, 15.99], [0.0, 0.0, 15.99], [0.0, 0.0, 18.96], [2.1, 2.1, 18.96], [2.12, 2.11, 21.96], [0.02, 0.05, 21.97], [0.04, 12.47, 24.88], [2.09, 1.94, 25.99], [4.21, 4.21, 7.01], [2.1, 6.31, 7.12], [2.11, 6.32, 10.02], [4.21, 4.22, 9.95], [0.0, 4.21, 13.01], [2.1, 6.31, 13.01], [2.1, 6.31, 15.99], [0.0, 4.21, 15.99], [0.0, 4.21, 18.96], [2.1, 6.31, 18.96], [2.12, 6.26, 21.98], [0.02, 4.09, 22.14], [0.02, 4.41, 25.4], [2.12, 6.26, 24.83], [4.21, 8.42, 7.01], [2.1, 10.52, 7.12], [2.11, 10.53, 10.02], [4.21, 8.42, 9.95], [4.21, 8.42, 13.01], [2.1, 10.52, 13.01], [2.1, 10.52, 15.99], [4.21, 8.42, 15.99], [4.21, 8.42, 18.96], [2.1, 10.52, 18.96], [2.12, 10.45, 21.85], [0.02, 8.36, 21.95], [0.01, 8.4, 24.98], [2.15, 10.55, 24.64], [2.3, 0.43, 53.46], [3.92, 9.04, 52.72], [0.57, 6.69, 52.29], [0.2, 0.94, 51.69], [2.3, 3.05, 51.46], [1.76, 9.23, 50.86], [2.3, 11.39, 49.91], [2.3, 4.14, 49.34], [0.21, 6.18, 48.99], [0.15, 1.15, 48.36], [0.19, 11.11, 47.79], [2.29, 7.98, 47.72], [0.19, 5.0, 46.53], [2.29, 1.86, 46.47], [2.29, 11.83, 45.86], [2.29, 6.71, 45.31], [0.19, 8.77, 44.98], [0.19, 1.74, 44.34], [0.19, 3.9, 43.36], [0.19, 9.48, 42.72], [2.29, 11.55, 42.37], [2.29, 6.43, 41.84], [2.29, 3.78, 41.23], [0.19, 0.65, 41.16], [2.29, 10.29, 39.97], [0.19, 7.15, 39.91], [0.19, 4.5, 39.3], [0.19, 12.01, 38.75], [2.29, 1.44, 38.42], [2.29, 7.03, 37.78], [2.3, 9.19, 36.8], [2.29, 2.15, 36.16], [0.19, 4.22, 35.81], [0.19, 11.72, 35.28], [0.19, 9.07, 34.67], [2.29, 5.94, 34.6], [0.19, 2.96, 33.41], [2.29, 12.44, 33.35], [2.32, 9.76, 32.79], [2.27, 4.72, 32.14], [0.19, 6.78, 31.82], [0.17, 12.22, 31.24], [0.69, 1.75, 30.23], [0.34, 7.86, 29.7], [2.59, 10.0, 29.59], [1.94, 4.2, 28.7], [2.64, 1.79, 28.23], [0.45, 10.58, 27.82]], "largest_force_eV_per_A": 0.077}, "notes_on_the_results": {"warnings": ["Alone, the slab of BiSe₂ has rearranged, moving an atom of Bi by 4.0 Å. Its bare levels are that slab's, and the work is measured against it.", "The joined cell is the search's own, and wasn't started again from the lower bare film, so it may not be the lowest. A lower one would have a higher work, and could have another line-up and dipole.", "The comparison with measurements had each search's own bare slabs and joined cell, so it doesn't test a work that is found this way.", "The comparison with measurements had no search of the whole zone, and took every spin–orbit shift from r²SCAN, so it doesn't test how the edges of BiSe₂ are found here."], "why_null": "Values of valence_offset_eV, conduction_offset_eV, work_of_separation_J_per_m2, interface_dipole_eV and alignment that aren't known to be sound are left out."}, "run_times": ["structure search with the learned potential PET-MAD and D3 (90 atoms): 154 s on 16 vCPUs (AMD EPYC).", "r²SCAN+rVV10 potentials and edges of a bulk crystal in our DFT code, 2 runs (2 to 12 atoms): 6 to 14 s each on 16 vCPUs (AMD EPYC).", "HSE06 band edges of a bulk crystal in our DFT code, 2 runs (2 to 12 atoms): 6 to 15 s each on 16 vCPUs (AMD EPYC).", "r²SCAN+rVV10 relaxation of a slab in our DFT code, 3 runs (42 to 90 atoms): 43 to 393 s each on 16 vCPUs (Intel Xeon).", "r²SCAN+rVV10 single point of a slab in our DFT code, 3 runs (42 to 90 atoms): 46 to 220 s each on 16 vCPUs (Intel Xeon).", "r²SCAN+rVV10 relaxation of the film that starts from the table's slab in our DFT code (48 atoms): 223 s on 16 vCPUs (Intel Xeon).", "r²SCAN+rVV10 single point of the film that starts from the table's slab in our DFT code (48 atoms): 56 s on 16 vCPUs (Intel Xeon).", "HSE06 band edges of CsF, at listed points and over the zone, in our DFT code (2 atoms): 7 s on 16 vCPUs (Intel Xeon).", "HSE06 band edges of BiSe₂, at listed points and over the zone, in our DFT code (12 atoms): 23 s on 16 vCPUs (AMD EPYC).", "HSE06 band edges of BiSe₂ over the zone, without and with spin–orbit coupling, each started from r²SCAN, in our DFT code (12 atoms): 514 s on 16 vCPUs (Intel Xeon)."]}